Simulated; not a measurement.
{"material": "VB2", "structure_type": "space group P6/mmm", "space_group": "P6/mmm (191)", "method": "Plane-wave PAW DFT, on a perfect, fully ordered crystal. r²SCAN, PBEsol and RPBE each relaxed it at 0 K within its space group, and searched its primitive cell for a lower electronic or magnetic state. Each keeps its own lattice. The main method is r²SCAN, whose lattice and moments any further method takes, with no such search. Spin–orbit coupling is left out unless it's named. The values are thermal means at 295 K over the interpolated bands' Fermi surface, of both spins. ρλ is the resistivity times the mean free path if every state has the same path, and at equal specularity and reflection a lower one usually means that walls and grain boundaries cost less. Its mean is that of the mean conductivity. The ballistic conductance is per area of the named plane. Sheets are counted in the double-zone scheme where the space group sticks bands together. A separate HSE06 run did search for a lower state, and the doubts give its result. These values have no lab check of their own.", "conventional_cell_by_method": {"r²SCAN": {"a_A": 2.9854, "c_A": 3.0125}, "PBEsol": {"a_A": 2.981, "c_A": 2.9865}, "RPBE": {"a_A": 3.0118, "c_A": 3.0479}}, "primitive_cell_in_r²SCAN": {"vectors_A": [[2.9854, 0.0, 0.0], [-1.4927, 2.5855, 0.0], [0.0, 0.0, 3.0125]], "fractional_sites": [["V", 0.0, 0.0, 0.0], ["B", 0.3333, 0.6667, 0.5], ["B", 0.6667, 0.3333, 0.5]]}, "doubts": ["Some of these results are doubtful; see the notes after them."], "by_method": {"r²SCAN": {"rho_lambda_1e-16_ohm_m2": {"along a": 7.97, "along c": 6.16, "mean": 7.26}, "ballistic_conductance_1e15_S_m2": {"(0001)": 1.17, "(10-10)": 0.979, "(11-20)": 0.983, "(10-11)": 1.04, "mean over all planes": 1.03}, "area_of_both_spins_per_A2": 42.1, "mean_speed_1e5_m_s": 5.64, "states_per_eV_and_atom": 0.404}, "PBEsol": {"rho_lambda_1e-16_ohm_m2": {"along a": 7.57, "along c": 6.25, "mean": 7.07}, "ballistic_conductance_1e15_S_m2": {"(0001)": 1.17, "(10-10)": 1.02, "(11-20)": 1.02, "(10-11)": 1.06, "mean over all planes": 1.06}, "area_of_both_spins_per_A2": 43.2, "mean_speed_1e5_m_s": 5.53, "states_per_eV_and_atom": 0.406}, "RPBE": {"rho_lambda_1e-16_ohm_m2": {"along a": 7.9, "along c": 6.32, "mean": 7.29}, "ballistic_conductance_1e15_S_m2": {"(0001)": 1.15, "(10-10)": 0.982, "(11-20)": 0.987, "(10-11)": 1.03, "mean over all planes": 1.03}, "area_of_both_spins_per_A2": 41.9, "mean_speed_1e5_m_s": 5.21, "states_per_eV_and_atom": 0.443}, "r²SCAN with spin–orbit coupling": {"rho_lambda_1e-16_ohm_m2": {"along a": 7.96, "along c": 6.17, "mean": 7.26}, "ballistic_conductance_1e15_S_m2": {"(0001)": 1.17, "(10-10)": 0.98, "(11-20)": 0.983, "(10-11)": 1.04, "mean over all planes": 1.03}, "area_of_both_spins_per_A2": 42.1, "mean_speed_1e5_m_s": 5.64, "states_per_eV_and_atom": 0.403}, "LAK": {"rho_lambda_1e-16_ohm_m2": {"along a": 7.86, "along c": 6.12, "mean": 7.18}, "ballistic_conductance_1e15_S_m2": {"(0001)": 1.18, "(10-10)": 0.991, "(11-20)": 0.995, "(10-11)": 1.05, "mean over all planes": 1.04}, "area_of_both_spins_per_A2": 42.6, "mean_speed_1e5_m_s": 5.73, "states_per_eV_and_atom": 0.401}, "TASK": {"rho_lambda_1e-16_ohm_m2": {"along a": 8.17, "along c": 6.18, "mean": 7.38}, "ballistic_conductance_1e15_S_m2": {"(0001)": 1.16, "(10-10)": 0.958, "(11-20)": 0.96, "(10-11)": 1.02, "mean over all planes": 1.02}, "area_of_both_spins_per_A2": 41.4, "mean_speed_1e5_m_s": 5.86, "states_per_eV_and_atom": 0.384}, "HSE06": {"rho_lambda_1e-16_ohm_m2": {"along a": 8.6, "along c": 6.2, "mean": 7.62}, "ballistic_conductance_1e15_S_m2": {"(0001)": 1.15, "(10-10)": 0.919, "(11-20)": 0.918, "(10-11)": 0.994, "mean over all planes": 0.985}, "area_of_both_spins_per_A2": 40.1, "mean_speed_1e5_m_s": 6.84, "states_per_eV_and_atom": 0.326}}, "mean_rho_lambda": {"range_across_methods_as_percent_of_their_mean": 7.5, "over_copper's_in_the_same_functional": {"r²SCAN": 1.1, "PBEsol": 1.08, "RPBE": 1.05, "r²SCAN with spin–orbit coupling": 1.1, "LAK": 1.09, "TASK": 1.12, "HSE06": 1.16}}, "sheets_in_r²SCAN_at_0_K_with_at_least_1_percent_of_the_area": [{"copies": 1, "form": "open", "percent_of_the_area": 89.0, "mean_speed_1e5_m_s": 5.38}, {"copies": 1, "form": "closed, around electrons", "percent_of_the_area": 3.9, "mean_speed_1e5_m_s": 7.78}, {"copies": 1, "form": "closed, around electrons", "percent_of_the_area": 3.0, "mean_speed_1e5_m_s": 9.66}, {"copies": 2, "form": "closed, around electrons", "percent_of_the_area": 4.4, "mean_speed_1e5_m_s": 5.25}], "percent_of_the_projected_states_within_0.1_eV_of_the_Fermi_level_in_r²SCAN": {"V d": 90, "B p": 10}, "notes_on_the_results": {"doubts": ["In HSE06 the program warned of a possible lower state, with a gap or unpaired spins, though true metals can get that warning too. A search of the primitive cell found one 0.51 meV an atom lower, with moments of up to 0.15 µB. All other HSE06 values here are of the higher state. In HSE06 the lower one's mean ρλ is 8.04e-16 Ω m², or 1.05 times the higher one's. Hybrids tend to overstate metals' magnetism, and no finer mesh was tried, so the real crystal may have no such state."]}, "run_times": ["r²SCAN relaxation of the crystal, with a search for lower electronic states, in the DFT code (3 atoms): 34 s on 32 vCPUs (Intel Xeon).", "PBEsol relaxation of the crystal, with a search for lower electronic states, in the DFT code (3 atoms): 20 s on 32 vCPUs (Intel Xeon).", "RPBE relaxation of the crystal, with a search for lower electronic states, in the DFT code (3 atoms): 22 s on 32 vCPUs (Intel Xeon).", "r²SCAN Fermi surface, in the DFT code (3 atoms): 11 s on 16 vCPUs (Intel Xeon 6975P-C).", "PBEsol Fermi surface, in the DFT code (3 atoms): 12 s on 16 vCPUs (Intel Xeon).", "RPBE Fermi surface, in the DFT code (3 atoms): 6 s on 16 vCPUs (AMD EPYC).", "r²SCAN with spin–orbit coupling Fermi surface, in the DFT code (3 atoms): 10 s on 16 vCPUs (AMD EPYC).", "LAK Fermi surface, in the DFT code (3 atoms): 6 s on 16 vCPUs (AMD EPYC).", "TASK Fermi surface, in the DFT code (3 atoms): 10 s on 16 vCPUs (Intel Xeon 6975P-C).", "HSE06 Fermi surface, in the DFT code (3 atoms): 25 s on 16 vCPUs (Intel Xeon).", "HSE06 Fermi surface after a search for lower electronic states, in the DFT code (3 atoms): 68 s on 16 vCPUs (AMD EPYC)."]}